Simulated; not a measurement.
{"formula": "CsTiPo2", "space_group": "C2/c", "property": "orbital make-up of the electronic states", "method": {"name": "r²SCAN+rVV10, with Löwdin's projections of the states", "program": "our DFT code", "known_error": "In our tests on 61 crystals, our DFT code and VASP agreed within 0.05 eV on a centre and 1 point on a share nine times in ten, but another choice of orbitals often changes a share by 10 to 60% of itself, and typically moves a centre by 0.1 eV, or by 0.3 for an early metal's d and 0.7 for a metal's p."}, "notes": ["Our DFT code projects the states on free atoms' orbitals, made orthogonal by Löwdin's method, and our own script averages over energy, so counts and shares are approximate.", "A shell's centre is the mean energy of the middle 80% of its filled states, over all its element's atoms, and its marks are the means around their 10% and 90% points. Its count includes its share of the bonds, so a formally empty shell has one too.", "Energies are from the valence-band top, and states are counted down to −17 eV. A shell may have gaps between its marks, so its centre is a mean and needn't be a level. Weight in a distant band can pull a mark far out, and the centre too.", "The shares of the highest filled and the lowest empty state are means over any states that are degenerate with them. Those within 0.3 eV can differ, since a flatter band nearby can outweigh that state.", "The rest of the states lies in shells that aren't named, such as most elements' outer s, or in no orbital, as between the atoms. Most metals' empty p shells aren't projected on, so their neighbours' counts and shares take in part of that weight.", "The empty d shell of Cs isn't projected on, so the other atoms' shares take in part of that weight.", "These states are calculated without spin–orbit coupling, which would split Cs 5p and Po 6p.", "The remaining notes are on the crystal's structure and ground state.", "Nearly all the compounds of Po from which the hull is built are copies of like elements' compounds, so a missing competing phase is likelier than usual.", "Without a U, the gap in r²SCAN+rVV10 of a compound with moments on an open d shell can be several times too narrow.", "r²SCAN+rVV10 can choose the wrong magnetic order, or give one to a crystal that really has none."], "caution": "The crystal's structure or ground state is in some doubt; see the notes after the results.", "structure": {"cell": {"a": 8.25, "b": 13.742, "c": 6.581, "beta": 113.69}, "sites": [["Cs", "4e", 0, 0.1422, 0.25], ["Ti", "4e", 0, 0.5014, 0.25], ["Po", "8f", 0.2062, 0.3858, 0.1062]], "relaxed_in": "r²SCAN+rVV10", "starting_structure": "a guess, made by putting other elements into another crystal's structure, with its cell estimated from like compounds, by learned potentials and a fit to DFT's volumes"}, "values": {"filled_shells": {"Cs 5p": {"electrons_per_atom": 6.0, "centre_eV": -8.95, "lower_mark_eV": -9.0, "upper_mark_eV": -8.9}, "Ti 3d": {"electrons_per_atom": 2.8, "centre_eV": -1.26, "lower_mark_eV": -3.1, "upper_mark_eV": 0.0}, "Po 6p": {"electrons_per_atom": 4.7, "centre_eV": -1.91, "lower_mark_eV": -3.1, "upper_mark_eV": -1.0}}, "shares_within_0.3_eV_of_the_valence_band_top_percent": {"Ti 3d": 86, "Po 6p": 8, "the rest": 6}, "shares_within_0.3_eV_of_the_conduction_band_bottom_percent": {"Ti 3d": 90, "Po 6p": 6, "the rest": 3}, "shares_of_the_highest_filled_state_percent": {"Ti 3d": 93, "Po 6p": 1, "the rest": 5}, "shares_of_the_lowest_empty_state_percent": {"Ti 3d": 96, "the rest": 3}}, "ground_state": {"method": "r²SCAN+rVV10", "program": "our DFT code", "energy_above_hull_meV_per_atom": 0, "magnetic_order": "antiferromagnetic"}, "notes_on_the_results": {"notes": ["The highest energy at which Cs 5p holds most of the states is −8.85 eV, and the next band begins 5.10 eV above that.", "The remaining notes are on the crystal's structure and ground state.", "The ground state's band edges weren't searched for again with spin–orbit coupling, so its gap with that may be too wide."]}, "run_times": {"this_property": ["Our DFT code, r²SCAN+rVV10 single point with density of states (16 atoms, 60 k-points, 315-point k-mesh for the density of states, spin-polarised): 6.2 min on 16 vCPUs (AMD EPYC)."]}}